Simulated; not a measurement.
{"capacitor": "A film of wurtzite Al₀.₆₇Sc₀.₃₃N (0001), 8 cation planes thick, at the polar bulk's lattice, between Ti-ended TiN(111) electrodes, polarised upwards, with one added N atom in the layer of cation plane 7", "model": "It's a periodic stack at 0 K, which starts as one domain with abrupt, coherent interfaces, though the search may move their outermost anions. One slab of the electrode joins the film's top to the next image's bottom, which shorts the capacitor. The cell's area is 55.3 Å², each plane has 6 of the film's cations, and the electrodes are strained onto it. The alloy is one ordered arrangement, with the same composition in every layer, and its rarer cations in zigzag chains of neighbours across the film, so its gap can differ from a random alloy's. Unless a change is named, the film starts stoichiometric, in whole bilayers. Polarisation is counted from the flat, layered form's, so it points to the metal-polar face.", "method": "Plane-wave PAW DFT in VASP 6.6.1 at 520 eV, with 3 irreducible k-points, Gaussian smearing of 0.15 eV and no spin. For each face the learned potential PET-MAD proposed structures, from a basin-hopping search of the registry and the outermost atoms' places, at one orientation of the electrode. Where it found several low ones, they were ranked by three DFT steps each, in a film of 6 cation planes whose middle was held as in the bulk. The whole stack's atoms and its third cell vector were then relaxed in r²SCAN+rVV10, with PET-MAD proposing the steps. Every other method is a single point on that structure. In that relaxed stack PET-MAD tried 24 places for the atom. After three DFT steps its best starts had 0.07 eV and 0.00 eV over the one that was relaxed in r²SCAN+rVV10, as a neutral cell. The defect repeats every 55 Å² (1.8×10¹⁴ cm⁻²), with its nearest image 5.6 Å away. A defect can trade electrons with the electrodes, and a charged one is then a sheet of charge, which can cost more than a dilute one would. The N comes from N₂ at 0 K, with no zero-point energy or correction of the molecule's binding. Where atoms took each other's sites, the defect is given where it ended. The bands' shifts are those of the electrostatic potential at the cations. A barrier is the distance from the Fermi level to the film's band edge, extrapolated to its outermost cations along the straight line of the electrostatic potential at its middle's atoms, whose slope is the field. In a polar (001) fluorite that line is fitted with a tail from each face, which falls to 31% a plane, so its field is the one that the middle would have without the faces' distortions. r²SCAN+rVV10's edges are those of a crystal that repeats the film's middle, on a Γ-centred mesh and without spin–orbit coupling. A layer's offset is null where it lacks a fifth or more of the bulk's anions.", "known_errors": "These energies have no measured values to be checked against. Faces of nearly the same energy can have very different barriers, and the search can miss a lower one. Between HfO₂, Hf₀.₅Zr₀.₅O₂ and ZrO₂ on one electrode, beyond the usual shift between those films, 30% of the barriers differed by over 0.25 eV (14% of their mean), and the worst by 2.5 eV, which can reverse the change on switching. So such a difference may come from the face that was found, and not from the film or electrode.", "numerical_checks": "The relaxation took 5 DFT points, and left a largest force of 0.017 eV/Å. A single point with spin ended with no moment over 0.05 µB.", "doubts": ["The electrode is strained by up to 5.6%.", "Some of these results are doubtful; see the notes after them."], "the_film's_bulk": {"lattice": "stress-free", "atoms_in_its_cell": 12, "that_cell's_r²SCAN+rVV10_edges_A": [5.636, 5.657, 4.96], "angles_deg": [90.0, 90.0, 119.9], "gaps_eV": {"r²SCAN+rVV10": 3.28, "PBEsol": 2.8, "LDA": 2.75, "RPBE": 2.94, "TASK": 3.93, "HSE06": 4.2}, "the_polar_phase's_r²SCAN+rVV10_polarisation_across_the_film_uC_per_cm2": 106.3, "its_PBEsol_optical_permittivity": 5.7}, "the_electrodes": {"crystal": "rock-salt TiN", "face": "Ti-ended TiN(111)", "r²SCAN+rVV10_bulk_a_b_c_A": [4.222, 4.222, 4.222], "principal_strains_to_fit_the_film_percent": [-5.1, -5.6], "atomic_planes": 7, "atoms_in_its_first_plane": {"Ti": 8}}, "energy_to_make_it_eV": {"r²SCAN+rVV10": 2.33, "PBEsol": 1.97, "LDA": 1.45, "RPBE": 3.02, "the_methods_agree_in_sign": "yes", "PBEsol_on_a_finer_k-mesh": 1.97}, "without_the_defect": {"outcome": "It stays polar, with 106% of the bulk's polarisation across its middle.", "r²SCAN+rVV10_barriers_at_the_bottom_and_top_eV": {"for_electrons": [0.73, 1.78], "for_holes": [2.67, 1.62]}, "r²SCAN+rVV10_upward_field_MV_per_cm": 6.0}, "r²SCAN+rVV10_surroundings": {"the_moved_or_added_atom": {"height_above_the_bottom_cation_plane_A": 15.98, "its_nearest_atoms_A": "N 1.70; Al 1.93; Sc 1.96; Al 2.66; Al 2.71; Sc 2.73; N 2.77; N 2.80", "Bader_charge_e": -1.29}, "electrons_that_the_electrode's_own_atoms_gain_at_the_bottom_and_top_by_Bader": [0.13, -1.12], "cation_planes_from_the_bottom": {"height_A": [0.0, 2.46, 4.93, 7.42, 9.9, 12.38, 14.85, 17.44], "cations'_offset_above_their_layer's_anions_A": [0.6, 0.5, 0.5, 0.51, 0.51, 0.5, 0.48, 0.33], "that_offset_in_the_bulk_A": [0.5, 0.5, 0.5, 0.5, 0.5, 0.5, 0.5, 0.5], "states_at_the_Fermi_level_per_eV_and_cation": [0.051, 0.0076, 0.00083, 0.00014, 0.00015, 0.00088, 0.0051, 0.028], "cations'_mean_Bader_charge_e": [2.14, 2.23, 2.23, 2.23, 2.23, 2.22, 2.22, 1.71], "that_offset_without_the_defect_A": [0.63, 0.53, 0.53, 0.54, 0.54, 0.54, 0.53, 0.56], "the_defect's_shift_of_the_bands_against_the_Fermi_level_eV": [-0.05, -0.18, -0.32, -0.48, -0.66, -0.78, -0.54, -0.48]}}, "r²SCAN+rVV10_structure": {"formula": "Sc16N73Al32Ti32", "cell_A": [[5.636, 0.0, 0.0], [0.0, 9.81, 0.0], [-0.212, -4.617, 29.942]], "only_these_atoms_are_printed": "those within 4.5 Å of the defect", "atoms_x_y_z_A": "N 5.50 9.80 12.12; Al 4.63 8.05 12.36; Al 4.73 1.69 12.49; N 4.51 7.92 14.21; N 1.78 3.19 14.31; N 4.84 4.91 14.40; N 2.12 0.07 14.42; Sc 0.02 9.61 14.46; N 4.67 1.78 14.59; Al 5.60 6.59 14.90; Al 2.83 8.19 14.94; Al 2.77 1.76 14.99; Al 0.05 3.35 15.03; N 5.08 0.88 15.98; N 5.61 6.90 16.73; N 2.81 8.20 16.83; N 2.67 2.04 16.84; N 5.58 3.44 16.89; Sc 1.75 0.19 17.27; Al 4.46 2.00 17.42; Al 1.72 3.53 17.49; Al 4.53 8.15 17.61; N 0.16 9.26 18.59; Ti 4.36 0.27 19.95; Ti 0.12 2.83 19.97"}, "notes_on_the_results": {"doubts": ["Atoms near the defect ended up to 1.8 Å from their sites, so the energy includes their moving, and it may be spread over several sites.", "At one face or both, the electrode's atoms moved by a median of up to 0.5 Å against the film, so the energy includes its sliding or rearranging."]}, "run_times": ["r²SCAN+rVV10 relaxation of the film's bulk crystal in VASP (12 atoms): 1,844 s on 32 vCPUs (AMD EPYC).", "r²SCAN+rVV10, PBEsol, LDA, RPBE, TASK band edges of the film's bulk crystal in VASP (12 atoms): 82 s on 32 vCPUs (Intel Xeon).", "HSE06 band edges of the film's bulk crystal in VASP (12 atoms): 927 s on 32 vCPUs (AMD EPYC).", "r²SCAN+rVV10 Berry phases and PBEsol optical permittivity of the film's bulk crystal in VASP (12 atoms): 672 s on 32 vCPUs (AMD EPYC).", "r²SCAN+rVV10 relaxation of an electrode's bulk crystal in VASP (8 atoms): 752 s on 16 vCPUs (AMD EPYC).", "r²SCAN+rVV10 relaxation and single points of a molecule in VASP (2 atoms): 178 s on 16 vCPUs (AMD EPYC).", "search for an interface's structure with the learned potential PET-MAD, 2 runs (104 atoms): 495 to 572 s each on 32 vCPUs (AMD EPYC, Intel Xeon).", "first relaxation of a capacitor with the learned potential PET-MAD, 5 runs (128 to 152 atoms): 16 to 29 s each on 8 vCPUs (AMD EPYC).", "r²SCAN+rVV10 relaxation of a capacitor in VASP, with steps from PET-MAD, 8 runs (128 to 153 atoms): 1,398 to 3,572 s each on 32 vCPUs (AMD EPYC, Intel Xeon).", "search for a defect's site with the learned potential PET-MAD (152 atoms): 131 s on 32 vCPUs (Intel Xeon).", "r²SCAN+rVV10 single point of a capacitor in VASP, with Bader charges by critic2, 2 runs (152 to 153 atoms): 964 to 1,287 s each on 32 vCPUs (AMD EPYC, Intel Xeon).", "PBEsol, LDA, RPBE single points of a capacitor in VASP, 2 runs (152 to 153 atoms): 909 to 1,323 s each on 32 vCPUs (Intel Xeon).", "PBEsol single point of a capacitor in VASP, 2 runs (152 to 153 atoms): 829 to 941 s each on 32 vCPUs (Intel Xeon).", "r²SCAN+rVV10 single point of a capacitor with spin in VASP, 2 runs (152 to 153 atoms): 2,220 to 2,664 s each on 32 vCPUs (AMD EPYC, Intel Xeon).", "TASK single point of a capacitor in VASP (152 atoms): 976 s on 32 vCPUs (AMD EPYC).", "r²SCAN+rVV10 band edges and Berry phase of a crystal that repeats the film's middle in VASP (12 atoms): 92 s on 32 vCPUs (AMD EPYC)."]}